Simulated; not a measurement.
{"formula": "MgNi7Sb2", "space_group": "I4/mmm", "property": "orbital make-up of the electronic states", "method": {"name": "r²SCAN, with Löwdin's projections of the states", "program": "our DFT code", "known_error": "In our tests on 61 crystals, our DFT code and VASP agreed within 0.05 eV on a centre and 1 point on a share nine times in ten, but another choice of orbitals often changes a share by 10 to 60% of itself, and typically moves a centre by 0.1 eV, or by 0.3 for an early metal's d and 0.7 for a metal's p."}, "notes": ["Our DFT code projects the states on free atoms' orbitals, made orthogonal by Löwdin's method, and our own script averages over energy, so counts and shares are approximate.", "A shell's centre is the mean energy of the middle 80% of its filled states, over all its element's atoms, and its marks are the means around their 10% and 90% points. Its count includes its share of the bonds, so a formally empty shell has one too.", "Energies are from the Fermi level, and states are counted down to −12 eV, or −17 for Sb 5s and Sb 5p. A shell may have gaps between its marks, so its centre is a mean and needn't be a level. Weight in a distant band can pull a mark far out, and the centre too.", "Densities of states are of both spins, and are converged to about 5%, except beside narrow peaks and in dips. Those at the Fermi level are averaged over about 0.1 eV, so beside a steep edge they take in its tail.", "The rest of the states lies in shells that aren't named, such as most elements' outer s, or in no orbital, as between the atoms. Most metals' empty p shells aren't projected on, so their neighbours' counts and shares take in part of that weight.", "These states are calculated without spin–orbit coupling, which would split Sb 5p."], "caution": "The crystal's structure or ground state is in some doubt; see the notes after the results.", "structure": {"cell": {"a": 3.618, "c": 21.394}, "sites": [["Mg", "2a", 0, 0, 0], ["Ni", "2b", 0, 0, 0.5], ["Ni", "4d", 0, 0.5, 0.25], ["Ni", "8g", 0, 0.5, 0.0836], ["Sb", "4e", 0, 0, 0.3331]], "relaxed_in": "r²SCAN", "starting_structure": "a guess, made by putting other elements into a known structure and scaling its cell"}, "values": {"filled_shells": {"Ni 3d": {"electrons_per_atom": 9.0, "centre_eV": -1.76, "lower_mark_eV": -3.3, "upper_mark_eV": -0.7}, "Sb 5s": {"electrons_per_atom": 1.6, "centre_eV": -10.33, "lower_mark_eV": -11.6, "upper_mark_eV": -5.0}, "Sb 5p": {"electrons_per_atom": 3.6, "centre_eV": -4.24, "lower_mark_eV": -6.3, "upper_mark_eV": -1.3}}, "states_at_the_fermi_level_per_eV_per_atom": 0.73, "mean_states_per_eV_per_atom_in_ranges_from_the_fermi_level": {"−1.5 to 0 eV": 2.05, "−0.3 to 0 eV": 0.72, "0 to 0.3 eV": 0.52, "0 to 1.5 eV": 0.44}, "shares_at_the_fermi_level_percent": {"Ni 3d": 75, "Sb 5p": 11, "Sb 5s": 1, "the rest": 13}, "states_at_the_fermi_level_per_eV_per_atom_of_its_element": {"Ni 3d": 0.79, "Sb 5s": 0.035, "Sb 5p": 0.41}}, "ground_state": {"method": "r²SCAN", "program": "our DFT code", "energy_above_hull_meV_per_atom": 164, "magnetic_order": "ferromagnetic", "kind_of_order_is_decided_in_this_method": false}, "notes_on_the_results": {"notes": ["Within 1.5 eV of the Fermi level the density of states, per eV and atom and averaged over about 0.1 eV, is highest (3.74) at −1.15 eV. It stays above half of that from −1.63 to −0.73 eV, which reaches beyond those 1.5 eV. Within 1.5 eV of the Fermi level it is lowest (0.32) at +0.40 eV.", "The remaining notes are on the crystal's structure and ground state.", "The magnetic order is undecided, since the lowest states are too close to rank with confidence. DFT often gives a metal weak moments that the real one lacks, so this one's may not be real."]}, "run_times": {"this_property": ["Our DFT code, r²SCAN single point with density of states (10 atoms, 10×10×10 k-mesh, 18×18×18 k-mesh for the density of states, spin-polarised): 84 s on 16 vCPUs (AMD EPYC)."]}}